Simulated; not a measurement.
{"series": "Adsorption of oxidants on a free monolayer of WSe₂", "what_changes": "the oxidant", "about": "These values are gathered from the members' own records, and the series may have further members that aren't given here. A pair of members is compared in the methods that have both. The methods disagree on it if two put it in opposite orders, each by more than any stated margin, and it's otherwise too close to tell if one is within that margin. Signs are counted likewise. A percentage is null where the mean size is within the margin. Agreement between methods doesn't show that they're right.", "quantities": [{"quantity": "adsorption energy, in eV", "methods_and_checks": ["Plane-wave PAW DFT, with one adsorbate in a periodic slab's cell. A learned potential proposed the poses, r²SCAN+rVV10 relaxed the best, and the other functionals took its lowest structure, which they relaxed again on metals and left as it was elsewhere, so another form may be lower in them. Each value is for the lowest structure found in which the adsorbate stays whole, counted from the clean slab and the free adsorbate, and is negative for binding. A member that reacted in every start, or in effect in its lowest structure, is missing. Reactions weren't searched for and no barrier was calculated, so a member with no remark on a lower product may be only metastable too. Members can also differ in their cell, as each one's coverage shows, and unlike surfaces in their slab's thickness and in how fully they're ended."], "members": [{"member": "H2O", "note": "0.7 per nm²; no bond to the surface; its class is unchecked against measurements", "r²SCAN+rVV10": -0.14, "rev-vdW-DF2": -0.12, "RPBE-D3": -0.15, "HSE06-D3": -0.17, "ωB97M-V": -0.14}, {"member": "H2O2", "note": "0.7 per nm²; hydrogen-bonded; its class is unchecked against measurements", "r²SCAN+rVV10": -0.23, "rev-vdW-DF2": -0.19, "RPBE-D3": -0.22, "HSE06-D3": -0.25, "ωB97M-V": -0.22}, {"member": "O2", "note": "0.7 per nm²; no bond to the surface; its class is unchecked against measurements", "r²SCAN+rVV10": -0.11, "rev-vdW-DF2": -0.09, "RPBE-D3": -0.1, "HSE06-D3": -0.12, "ωB97M-V": -0.11}, {"member": "O3", "note": "0.7 per nm²; no bond to the surface; its class is unchecked against measurements; its own record has a doubt", "r²SCAN+rVV10": -0.34, "rev-vdW-DF2": -0.34, "RPBE-D3": -0.28, "HSE06-D3": -0.21}, {"member": "N2O", "note": "0.7 per nm²; no bond to the surface; its class is unchecked against measurements", "r²SCAN+rVV10": -0.18, "rev-vdW-DF2": -0.15, "RPBE-D3": -0.19, "HSE06-D3": -0.23, "ωB97M-V": -0.2}, {"member": "CO2", "note": "0.7 per nm²; no bond to the surface; its class is unchecked against measurements", "r²SCAN+rVV10": -0.18, "rev-vdW-DF2": -0.15, "RPBE-D3": -0.19, "HSE06-D3": -0.24, "ωB97M-V": -0.2}], "agreement": {"margin": 0.05, "all methods": {"on_each_member's_sign": {"agree": 6, "disagree": 0}, "on_each_pair's_order": {"agree": 5, "disagree": 0, "too_close_to_tell": 10}}, "rev-vdW-DF2 against r²SCAN+rVV10": {"on_each_member's_sign": {"agree": 6, "disagree": 0}, "on_each_pair's_order": {"agree": 9, "disagree": 0, "too_close_to_tell": 6}, "mean_difference": 0.0233, "mean_absolute_difference_as_percent_of_the_mean_size": 11.9, "mean_absolute_difference_in_changes_between_members_as_percent_of_their_mean_size": 16.9}, "RPBE-D3 against r²SCAN+rVV10": {"on_each_member's_sign": {"agree": 6, "disagree": 0}, "on_each_pair's_order": {"agree": 9, "disagree": 0, "too_close_to_tell": 6}, "mean_difference": 0.00833, "mean_absolute_difference_as_percent_of_the_mean_size": 9.3, "mean_absolute_difference_in_changes_between_members_as_percent_of_their_mean_size": 30.3}, "HSE06-D3 against r²SCAN+rVV10": {"on_each_member's_sign": {"agree": 6, "disagree": 0}, "on_each_pair's_order": {"agree": 5, "disagree": 0, "too_close_to_tell": 10}, "mean_difference": -0.00667, "mean_absolute_difference_as_percent_of_the_mean_size": 25.4, "mean_absolute_difference_in_changes_between_members_as_percent_of_their_mean_size": 76.1}, "ωB97M-V against r²SCAN+rVV10": {"on_each_member's_sign": {"agree": 5, "disagree": 0}, "on_each_pair's_order": {"agree": 4, "disagree": 0, "too_close_to_tell": 6}, "mean_difference": -0.006, "mean_absolute_difference_as_percent_of_the_mean_size": 6.0, "mean_absolute_difference_in_changes_between_members_as_percent_of_their_mean_size": 28.6}}}]}